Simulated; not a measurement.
{"formula": "Zr5P2Se4", "space_group": "R-3m", "property": "plasma frequency and Fermi velocity", "method": {"name": "r²SCAN+rVV10", "program": "The DFT code and BoltzTraP2 26.3.1", "known_error": "In our tests on 28 metals, its plasma frequencies missed the measured ones by 13% in the median and were mostly too high, most of all in the magnets Fe and FeSn, at 1.7 and 2.6 times the measured."}, "notes": ["BoltzTraP2 interpolated the bands from 1943 irreducible k-points. The sums over the Fermi surface are at 300 K, without spin–orbit coupling. The plasma frequency is Drude's, unscreened. All electrons are taken to have one mean free path λ, which isn't calculated. Correlations that make electrons heavier are left out."], "values": {"plasma_frequency_eV": 2.21, "rms_fermi_velocity_1e5_m_per_s": 3.71, "resistivity_times_mean_free_path_1e-16_ohm_m2": 47.3, "lowest_plasma_frequency_eV": 0.84, "highest_plasma_frequency_eV": 2.65, "resistivity_times_mean_free_path_along_best_axis_1e-16_ohm_m2": 34.4, "resistivity_times_mean_free_path_along_worst_axis_1e-16_ohm_m2": 189}, "structure": {"cell": {"a": 3.691, "c": 58.204}, "sites": [["Zr", "3a", 0, 0, 0], ["Zr", "6c", 0, 0, 0.0624], ["Zr", "6c", 0, 0, 0.446], ["P", "6c", 0, 0, 0.2466], ["Se", "6c", 0, 0, 0.1408], ["Se", "6c", 0, 0, 0.3633]], "relaxed_in": "r²SCAN+rVV10", "starting_structure": "a guess, made by putting other elements into another crystal's structure, and relaxing or resizing it with learned potentials"}, "ground_state": {"method": "r²SCAN+rVV10", "program": "dft", "energy_above_hull_meV_per_atom": 56, "magnetic_order": "none"}, "notes_on_the_results": {"notes": ["The plasma frequency is 2.65 eV in the ab plane and 0.84 along c, with a root mean square of 2.21. On their own k-mesh, these sums have 0.28 states per eV and atom at the Fermi level.", "The resistivity times λ is 34.4 × 10⁻¹⁶ Ω m² in the ab plane and 189 along c, with a harmonic mean of 47.3."]}, "run_times": {"this_property": ["r²SCAN+rVV10 single point with band energies, 10 runs (11 atoms, 256 k-points): from 12 s (bands at 42 k-points) to 48 s (bands at 972 k-points) on 16 vCPUs, summing to 4.7 min.", "BoltzTraP2, band interpolation and Boltzmann transport, 5 runs (11 atoms, 8 bands): from 4 s (132 irreducible k-points) to 32 s (1,943 irreducible k-points) on 4 vCPUs (AMD EPYC), summing to 55 s.", "Together these used 79 vCPU-minutes."]}}